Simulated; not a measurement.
{"series": "On MgCl₂(10-14), one Mg atom takes 1 of a neutral base", "what_changes": "the ligand", "about": "These values are gathered from the members' own records, and the series may have further members that aren't given here. A pair of members is compared in the methods that have both. The methods disagree on it if two put it in opposite orders, each by more than any stated margin, and it's otherwise too close to tell if one is within that margin. Signs are counted likewise. A percentage is null where the mean size is within the margin. Agreement between methods doesn't show that they're right.", "quantities": [{"quantity": "the energy to take up the last ligand, in eV", "methods_and_checks": ["A model of a step in thermal atomic layer etching. Materials and reagents are varied systematically, so this pair needn't be a known or workable etch. Each value is the energy of its equation's right side less the left, so a large positive one is a very unfavourable step. What isn't in square brackets is a gas. Each gas is the one written molecule, though some would condense or form dimers, as those of Al and Ga do strongly. Plane-wave PAW DFT, with no zero-point terms. Learned potentials proposed the structures, r²SCAN+rVV10 converged them, and any other method is a single point on those. RPBE has no dispersion term, so can put a state that dispersion binds, as it does a large adsorbed molecule, far too high. This sort of step hasn't been checked against measurements on surfaces. With two or more ligands on the atom, one search alone can miss a far lower form. "], "members": [{"member": "CH₃CN", "note": "[surface] + CH₃CN → [Mg with 1 CH₃CN].", "r²SCAN+rVV10": -0.92, "HSE06-D3(BJ)": -0.9, "rev-vdW-DF2": -0.84, "RPBE": -0.47, "ωB97M-V": -0.91}, {"member": "CNCH₃", "note": "[surface] + CNCH₃ → [Mg with 1 CNCH₃].", "r²SCAN+rVV10": -0.88, "HSE06-D3(BJ)": -0.88, "rev-vdW-DF2": -0.84, "RPBE": -0.53, "ωB97M-V": -0.84}, {"member": "CO", "note": "[surface] + CO → [Mg with 1 CO].", "r²SCAN+rVV10": -0.44, "HSE06-D3(BJ)": -0.42, "rev-vdW-DF2": -0.38, "RPBE": -0.13, "ωB97M-V": -0.39}, {"member": "DME", "note": "[surface] + DME → [Mg with 1 DME]. DME is 1,2-dimethoxyethane.", "r²SCAN+rVV10": -1.36, "HSE06-D3(BJ)": -1.28, "rev-vdW-DF2": -1.2, "RPBE": -0.22, "ωB97M-V": -1.45}, {"member": "NH₃", "note": "[surface] + NH₃ → [Mg with 1 NH₃].", "r²SCAN+rVV10": -1.15, "HSE06-D3(BJ)": -1.12, "rev-vdW-DF2": -1.05, "RPBE": -0.73, "ωB97M-V": -1.15}, {"member": "NMe₃", "note": "[surface] + NMe₃ → [Mg with 1 NMe₃]. NMe₃ is trimethylamine.", "r²SCAN+rVV10": -1.13, "HSE06-D3(BJ)": -1.12, "rev-vdW-DF2": -1.03, "RPBE": -0.35, "ωB97M-V": -1.21}, {"member": "N₂H₄", "note": "[surface] + N₂H₄ → [Mg with 1 N₂H₄]. With 1 N₂H₄, 1 of the surface's own Cl has gone to a new site, and that state's energy includes this, on which the methods can differ much.", "r²SCAN+rVV10": -1.31, "HSE06-D3(BJ)": -1.24, "rev-vdW-DF2": -1.17, "ωB97M-V": -1.28}, {"member": "PEt₃", "note": "[surface] + PEt₃ → [Mg with 1 PEt₃]. PEt₃ is triethylphosphine.", "r²SCAN+rVV10": -1.29, "HSE06-D3(BJ)": -1.42, "rev-vdW-DF2": -1.18, "RPBE": -0.33, "ωB97M-V": -1.34}, {"member": "PF₃", "note": "[surface] + PF₃ → [Mg with 1 PF₃].", "r²SCAN+rVV10": -0.43, "HSE06-D3(BJ)": -0.44, "rev-vdW-DF2": -0.29, "RPBE": 0.08, "ωB97M-V": -0.37}, {"member": "PMe₃", "note": "[surface] + PMe₃ → [Mg with 1 PMe₃]. PMe₃ is trimethylphosphine.", "r²SCAN+rVV10": -1.11, "HSE06-D3(BJ)": -1.22, "rev-vdW-DF2": -1.01, "RPBE": -0.44, "ωB97M-V": -1.11}, {"member": "SMe₂", "note": "[surface] + SMe₂ → [Mg with 1 SMe₂]. SMe₂ is dimethyl sulfide.", "r²SCAN+rVV10": -0.92, "HSE06-D3(BJ)": -0.96, "rev-vdW-DF2": -0.84, "RPBE": -0.3, "ωB97M-V": -0.93}, {"member": "THF", "note": "[surface] + THF → [Mg with 1 THF]. THF is tetrahydrofuran.", "r²SCAN+rVV10": -1.18, "HSE06-D3(BJ)": -1.15, "rev-vdW-DF2": -1.07, "RPBE": -0.48, "ωB97M-V": -1.23}, {"member": "TMEDA", "note": "[surface] + TMEDA → [Mg with 1 TMEDA]. TMEDA is tetramethylethylenediamine.", "r²SCAN+rVV10": -1.63, "HSE06-D3(BJ)": -1.62, "rev-vdW-DF2": -1.46, "RPBE": -0.21, "ωB97M-V": -1.79}, {"member": "dmpe", "note": "[surface] + dmpe → [Mg with 1 dmpe]. dmpe is 1,2-bis(dimethylphosphino)ethane.", "r²SCAN+rVV10": -1.85, "HSE06-D3(BJ)": -2.06, "rev-vdW-DF2": -1.68, "RPBE": -0.61, "ωB97M-V": -1.9}, {"member": "en", "note": "[surface] + en → [Mg with 1 en]. en is ethylenediamine.", "r²SCAN+rVV10": -1.94, "HSE06-D3(BJ)": -1.91, "rev-vdW-DF2": -1.76, "RPBE": -0.99, "ωB97M-V": -1.99}, {"member": "py", "note": "[surface] + pyridine → [Mg with 1 py]. py is pyridine.", "r²SCAN+rVV10": -1.27, "HSE06-D3(BJ)": -1.27, "rev-vdW-DF2": -1.17, "RPBE": -0.65, "ωB97M-V": -1.3}]}, {"quantity": "the energy for the atom to leave with its ligands, in eV", "methods_and_checks": ["A model of a step in thermal atomic layer etching. Materials and reagents are varied systematically, so this pair needn't be a known or workable etch. Each value is the energy of its equation's right side less the left, so a large positive one is a very unfavourable step. What isn't in square brackets is a gas. Each gas is the one written molecule, though some would condense or form dimers, as those of Al and Ga do strongly. Plane-wave PAW DFT, with no zero-point terms. Learned potentials proposed the structures, r²SCAN+rVV10 converged them, and any other method is a single point on those. RPBE has no dispersion term, so can put a state that dispersion binds, as it does a large adsorbed molecule, far too high. This sort of step hasn't been checked against measurements on surfaces. With two or more ligands on the atom, one search alone can miss a far lower form. "], "members": [{"member": "CH₃CN", "note": "[Mg with 1 CH₃CN] → [vacancy] + MgCl₂(CH₃CN).", "r²SCAN+rVV10": 3.16, "HSE06-D3(BJ)": 3.27, "rev-vdW-DF2": 2.88, "RPBE": 1.57, "ωB97M-V": 3.22}, {"member": "CNCH₃", "note": "[Mg with 1 CNCH₃] → [vacancy] + MgCl₂(CNCH₃).", "r²SCAN+rVV10": 3.16, "HSE06-D3(BJ)": 3.27, "rev-vdW-DF2": 2.88, "RPBE": 1.62, "ωB97M-V": 3.21}, {"member": "CO", "note": "[Mg with 1 CO] → [vacancy] + MgCl₂(CO).", "r²SCAN+rVV10": 3.34, "HSE06-D3(BJ)": 3.44, "rev-vdW-DF2": 3.03, "RPBE": 1.8, "ωB97M-V": 3.39}, {"member": "DME", "note": "[Mg with 1 DME] → [vacancy] + MgCl₂(DME).", "r²SCAN+rVV10": 2.84, "HSE06-D3(BJ)": 2.95, "rev-vdW-DF2": 2.58, "RPBE": 0.97, "ωB97M-V": 2.96}, {"member": "NH₃", "note": "[Mg with 1 NH₃] → [vacancy] + MgCl₂(NH₃).", "r²SCAN+rVV10": 3.22, "HSE06-D3(BJ)": 3.31, "rev-vdW-DF2": 2.91, "RPBE": 1.66, "ωB97M-V": 3.27}, {"member": "NMe₃", "note": "[Mg with 1 NMe₃] → [vacancy] + MgCl₂(NMe₃).", "r²SCAN+rVV10": 3.1, "HSE06-D3(BJ)": 3.21, "rev-vdW-DF2": 2.82, "RPBE": 1.36, "ωB97M-V": 3.2}, {"member": "N₂H₄", "note": "[Mg with 1 N₂H₄] → [vacancy] + MgCl₂(N₂H₄). With 1 N₂H₄, 1 of the surface's own Cl has gone to a new site, and that state's energy includes this, on which the methods can differ much.", "r²SCAN+rVV10": 3.3, "HSE06-D3(BJ)": 3.37, "rev-vdW-DF2": 2.96, "RPBE": 1.44, "ωB97M-V": 3.33}, {"member": "PEt₃", "note": "[Mg with 1 PEt₃] → [vacancy] + MgCl₂(PEt₃).", "r²SCAN+rVV10": 3.38, "HSE06-D3(BJ)": 3.55, "rev-vdW-DF2": 3.08, "RPBE": 1.37, "ωB97M-V": 3.52}, {"member": "PF₃", "note": "[Mg with 1 PF₃] → [vacancy] + MgCl₂(PF₃).", "r²SCAN+rVV10": 3.44, "HSE06-D3(BJ)": 3.58, "rev-vdW-DF2": 3.13, "RPBE": 1.81, "ωB97M-V": 3.52}, {"member": "PMe₃", "note": "[Mg with 1 PMe₃] → [vacancy] + MgCl₂(PMe₃).", "r²SCAN+rVV10": 3.3, "HSE06-D3(BJ)": 3.48, "rev-vdW-DF2": 3.02, "RPBE": 1.54, "ωB97M-V": 3.41}, {"member": "SMe₂", "note": "[Mg with 1 SMe₂] → [vacancy] + MgCl₂(SMe₂).", "r²SCAN+rVV10": 3.26, "HSE06-D3(BJ)": 3.41, "rev-vdW-DF2": 2.98, "RPBE": 1.57, "ωB97M-V": 3.36}, {"member": "THF", "note": "[Mg with 1 THF] → [vacancy] + MgCl₂(THF).", "r²SCAN+rVV10": 3.21, "HSE06-D3(BJ)": 3.31, "rev-vdW-DF2": 2.91, "RPBE": 1.51, "ωB97M-V": 3.28}, {"member": "TMEDA", "note": "[Mg with 1 TMEDA] → [vacancy] + MgCl₂(TMEDA).", "r²SCAN+rVV10": 2.61, "HSE06-D3(BJ)": 2.73, "rev-vdW-DF2": 2.35, "RPBE": 0.53, "ωB97M-V": 2.79}, {"member": "dmpe", "note": "[Mg with 1 dmpe] → [vacancy] + MgCl₂(dmpe).", "r²SCAN+rVV10": 3.35, "HSE06-D3(BJ)": 3.58, "rev-vdW-DF2": 3.08, "RPBE": 1.21, "ωB97M-V": 3.54}, {"member": "en", "note": "[Mg with 1 en] → [vacancy] + MgCl₂(en).", "r²SCAN+rVV10": 3.0, "HSE06-D3(BJ)": 3.11, "rev-vdW-DF2": 2.72, "RPBE": 1.21, "ωB97M-V": 3.12}, {"member": "py", "note": "[Mg with 1 py] → [vacancy] + MgCl₂(py).", "r²SCAN+rVV10": 3.12, "HSE06-D3(BJ)": 3.24, "rev-vdW-DF2": 2.83, "RPBE": 1.48, "ωB97M-V": 3.2}], "agreement": {"margin": 0.03, "all methods but RPBE": {"on_each_member's_sign": {"agree": 16, "disagree": 0}, "on_each_pair's_order": {"agree": 101, "disagree": 2, "too_close_to_tell": 17}}, "all methods": {"on_each_member's_sign": {"agree": 16, "disagree": 0}, "on_each_pair's_order": {"agree": 66, "disagree": 32, "too_close_to_tell": 22}}, "HSE06-D3(BJ) against r²SCAN+rVV10": {"on_each_member's_sign": {"agree": 16, "disagree": 0}, "on_each_pair's_order": {"agree": 107, "disagree": 2, "too_close_to_tell": 11}, "mean_difference": 0.126, "mean_absolute_difference_as_percent_of_the_mean_size": 4.0, "mean_absolute_difference_in_changes_between_members_as_percent_of_their_mean_size": 18.3}, "rev-vdW-DF2 against r²SCAN+rVV10": {"on_each_member's_sign": {"agree": 16, "disagree": 0}, "on_each_pair's_order": {"agree": 108, "disagree": 0, "too_close_to_tell": 12}, "mean_difference": -0.289, "mean_absolute_difference_as_percent_of_the_mean_size": 9.1, "mean_absolute_difference_in_changes_between_members_as_percent_of_their_mean_size": 10.2}, "ωB97M-V against r²SCAN+rVV10": {"on_each_member's_sign": {"agree": 16, "disagree": 0}, "on_each_pair's_order": {"agree": 105, "disagree": 0, "too_close_to_tell": 15}, "mean_difference": 0.0956, "mean_absolute_difference_as_percent_of_the_mean_size": 3.0, "mean_absolute_difference_in_changes_between_members_as_percent_of_their_mean_size": 23.1}, "RPBE against r²SCAN+rVV10": {"on_each_member's_sign": {"agree": 16, "disagree": 0}, "on_each_pair's_order": {"agree": 76, "disagree": 30, "too_close_to_tell": 14}, "mean_difference": -1.76, "mean_absolute_difference_as_percent_of_the_mean_size": 55.4, "mean_absolute_difference_in_changes_between_members_as_percent_of_their_mean_size": 94.1}}}, {"quantity": "the energy of the whole removal from this site, in eV", "methods_and_checks": ["A model of a step in thermal atomic layer etching. Materials and reagents are varied systematically, so this pair needn't be a known or workable etch. Each value is the energy of its equation's right side less the left, so a large positive one is a very unfavourable step. What isn't in square brackets is a gas. Each gas is the one written molecule, though some would condense or form dimers, as those of Al and Ga do strongly. Plane-wave PAW DFT, with no zero-point terms. Learned potentials proposed the structures, r²SCAN+rVV10 converged them, and any other method is a single point on those. RPBE has no dispersion term, so can put a state that dispersion binds, as it does a large adsorbed molecule, far too high. This sort of step hasn't been checked against measurements on surfaces. With two or more ligands on the atom, one search alone can miss a far lower form. "], "members": [{"member": "CH₃CN", "note": "[surface] + CH₃CN → [vacancy] + MgCl₂(CH₃CN).", "r²SCAN+rVV10": 2.24, "HSE06-D3(BJ)": 2.38, "rev-vdW-DF2": 2.04, "RPBE": 1.1, "ωB97M-V": 2.31}, {"member": "CNCH₃", "note": "[surface] + CNCH₃ → [vacancy] + MgCl₂(CNCH₃).", "r²SCAN+rVV10": 2.27, "HSE06-D3(BJ)": 2.39, "rev-vdW-DF2": 2.04, "RPBE": 1.09, "ωB97M-V": 2.37}, {"member": "CO", "note": "[surface] + CO → [vacancy] + MgCl₂(CO).", "r²SCAN+rVV10": 2.9, "HSE06-D3(BJ)": 3.03, "rev-vdW-DF2": 2.65, "RPBE": 1.67, "ωB97M-V": 3.0}, {"member": "DME", "note": "[surface] + DME → [vacancy] + MgCl₂(DME).", "r²SCAN+rVV10": 1.48, "HSE06-D3(BJ)": 1.67, "rev-vdW-DF2": 1.38, "RPBE": 0.76, "ωB97M-V": 1.51}, {"member": "NH₃", "note": "[surface] + NH₃ → [vacancy] + MgCl₂(NH₃).", "r²SCAN+rVV10": 2.06, "HSE06-D3(BJ)": 2.19, "rev-vdW-DF2": 1.87, "RPBE": 0.94, "ωB97M-V": 2.12}, {"member": "NMe₃", "note": "[surface] + NMe₃ → [vacancy] + MgCl₂(NMe₃).", "r²SCAN+rVV10": 1.97, "HSE06-D3(BJ)": 2.09, "rev-vdW-DF2": 1.79, "RPBE": 1.01, "ωB97M-V": 2.0}, {"member": "N₂H₄", "note": "[surface] + N₂H₄ → [vacancy] + MgCl₂(N₂H₄).", "r²SCAN+rVV10": 1.98, "HSE06-D3(BJ)": 2.12, "rev-vdW-DF2": 1.8, "RPBE": 0.92, "ωB97M-V": 2.05}, {"member": "PEt₃", "note": "[surface] + PEt₃ → [vacancy] + MgCl₂(PEt₃).", "r²SCAN+rVV10": 2.09, "HSE06-D3(BJ)": 2.13, "rev-vdW-DF2": 1.9, "RPBE": 1.04, "ωB97M-V": 2.18}, {"member": "PF₃", "note": "[surface] + PF₃ → [vacancy] + MgCl₂(PF₃).", "r²SCAN+rVV10": 3.01, "HSE06-D3(BJ)": 3.14, "rev-vdW-DF2": 2.84, "RPBE": 1.9, "ωB97M-V": 3.15}, {"member": "PMe₃", "note": "[surface] + PMe₃ → [vacancy] + MgCl₂(PMe₃).", "r²SCAN+rVV10": 2.19, "HSE06-D3(BJ)": 2.25, "rev-vdW-DF2": 2.01, "RPBE": 1.1, "ωB97M-V": 2.3}, {"member": "SMe₂", "note": "[surface] + SMe₂ → [vacancy] + MgCl₂(SMe₂).", "r²SCAN+rVV10": 2.34, "HSE06-D3(BJ)": 2.45, "rev-vdW-DF2": 2.14, "RPBE": 1.27, "ωB97M-V": 2.42}, {"member": "THF", "note": "[surface] + THF → [vacancy] + MgCl₂(THF).", "r²SCAN+rVV10": 2.03, "HSE06-D3(BJ)": 2.16, "rev-vdW-DF2": 1.84, "RPBE": 1.03, "ωB97M-V": 2.06}, {"member": "TMEDA", "note": "[surface] + TMEDA → [vacancy] + MgCl₂(TMEDA).", "r²SCAN+rVV10": 0.98, "HSE06-D3(BJ)": 1.11, "rev-vdW-DF2": 0.89, "RPBE": 0.32, "ωB97M-V": 0.99}, {"member": "dmpe", "note": "[surface] + dmpe → [vacancy] + MgCl₂(dmpe).", "r²SCAN+rVV10": 1.5, "HSE06-D3(BJ)": 1.52, "rev-vdW-DF2": 1.4, "RPBE": 0.61, "ωB97M-V": 1.64}, {"member": "en", "note": "[surface] + en → [vacancy] + MgCl₂(en).", "r²SCAN+rVV10": 1.06, "HSE06-D3(BJ)": 1.21, "rev-vdW-DF2": 0.96, "RPBE": 0.22, "ωB97M-V": 1.13}, {"member": "py", "note": "[surface] + pyridine → [vacancy] + MgCl₂(py).", "r²SCAN+rVV10": 1.85, "HSE06-D3(BJ)": 1.97, "rev-vdW-DF2": 1.66, "RPBE": 0.82, "ωB97M-V": 1.9}], "agreement": {"margin": 0.03, "all methods but RPBE": {"on_each_member's_sign": {"agree": 16, "disagree": 0}, "on_each_pair's_order": {"agree": 110, "disagree": 2, "too_close_to_tell": 8}}, "all methods": {"on_each_member's_sign": {"agree": 16, "disagree": 0}, "on_each_pair's_order": {"agree": 105, "disagree": 6, "too_close_to_tell": 9}}, "HSE06-D3(BJ) against r²SCAN+rVV10": {"on_each_member's_sign": {"agree": 16, "disagree": 0}, "on_each_pair's_order": {"agree": 113, "disagree": 0, "too_close_to_tell": 7}, "mean_difference": 0.116, "mean_absolute_difference_as_percent_of_the_mean_size": 5.8, "mean_absolute_difference_in_changes_between_members_as_percent_of_their_mean_size": 7.0}, "rev-vdW-DF2 against r²SCAN+rVV10": {"on_each_member's_sign": {"agree": 16, "disagree": 0}, "on_each_pair's_order": {"agree": 113, "disagree": 0, "too_close_to_tell": 7}, "mean_difference": -0.171, "mean_absolute_difference_as_percent_of_the_mean_size": 8.6, "mean_absolute_difference_in_changes_between_members_as_percent_of_their_mean_size": 8.4}, "ωB97M-V against r²SCAN+rVV10": {"on_each_member's_sign": {"agree": 16, "disagree": 0}, "on_each_pair's_order": {"agree": 113, "disagree": 0, "too_close_to_tell": 7}, "mean_difference": 0.0738, "mean_absolute_difference_as_percent_of_the_mean_size": 3.7, "mean_absolute_difference_in_changes_between_members_as_percent_of_their_mean_size": 7.2}, "RPBE against r²SCAN+rVV10": {"on_each_member's_sign": {"agree": 16, "disagree": 0}, "on_each_pair's_order": {"agree": 107, "disagree": 2, "too_close_to_tell": 11}, "mean_difference": -1.01, "mean_absolute_difference_as_percent_of_the_mean_size": 50.5, "mean_absolute_difference_in_changes_between_members_as_percent_of_their_mean_size": 28.7}}}, {"quantity": "the energy of the whole removal from the bulk crystal, in eV", "methods_and_checks": ["A model of a step in thermal atomic layer etching. Materials and reagents are varied systematically, so this pair needn't be a known or workable etch. Each value is the energy of its equation's right side less the left, so a large positive one is a very unfavourable step. What isn't in square brackets is a gas. Each gas is the one written molecule, though some would condense or form dimers, as those of Al and Ga do strongly. Plane-wave PAW DFT, with no zero-point terms. Learned potentials proposed the structures, r²SCAN+rVV10 converged them, and any other method is a single point on those. RPBE has no dispersion term, so can put a state that dispersion binds, as it does a large adsorbed molecule, far too high. This sort of step hasn't been checked against measurements on surfaces. With two or more ligands on the atom, one search alone can miss a far lower form. "], "members": [{"member": "CH₃CN", "note": "[Mg's share of the crystal] + CH₃CN → MgCl₂(CH₃CN).", "r²SCAN+rVV10": 1.57, "HSE06-D3(BJ)": 1.68, "rev-vdW-DF2": 1.38, "RPBE": 0.65, "ωB97M-V": 1.62}, {"member": "CNCH₃", "note": "[Mg's share of the crystal] + CNCH₃ → MgCl₂(CNCH₃).", "r²SCAN+rVV10": 1.6, "HSE06-D3(BJ)": 1.7, "rev-vdW-DF2": 1.39, "RPBE": 0.63, "ωB97M-V": 1.68}, {"member": "CO", "note": "[Mg's share of the crystal] + CO → MgCl₂(CO).", "r²SCAN+rVV10": 2.22, "HSE06-D3(BJ)": 2.33, "rev-vdW-DF2": 1.99, "RPBE": 1.21, "ωB97M-V": 2.31}, {"member": "DME", "note": "[Mg's share of the crystal] + DME → MgCl₂(DME).", "r²SCAN+rVV10": 0.8, "HSE06-D3(BJ)": 0.98, "rev-vdW-DF2": 0.73, "RPBE": 0.3, "ωB97M-V": 0.82}, {"member": "NH₃", "note": "[Mg's share of the crystal] + NH₃ → MgCl₂(NH₃).", "r²SCAN+rVV10": 1.39, "HSE06-D3(BJ)": 1.49, "rev-vdW-DF2": 1.21, "RPBE": 0.48, "ωB97M-V": 1.43}, {"member": "NMe₃", "note": "[Mg's share of the crystal] + NMe₃ → MgCl₂(NMe₃).", "r²SCAN+rVV10": 1.29, "HSE06-D3(BJ)": 1.4, "rev-vdW-DF2": 1.14, "RPBE": 0.55, "ωB97M-V": 1.31}, {"member": "N₂H₄", "note": "[Mg's share of the crystal] + N₂H₄ → MgCl₂(N₂H₄).", "r²SCAN+rVV10": 1.31, "HSE06-D3(BJ)": 1.43, "rev-vdW-DF2": 1.14, "RPBE": 0.46, "ωB97M-V": 1.36}, {"member": "PEt₃", "note": "[Mg's share of the crystal] + PEt₃ → MgCl₂(PEt₃).", "r²SCAN+rVV10": 1.41, "HSE06-D3(BJ)": 1.43, "rev-vdW-DF2": 1.25, "RPBE": 0.58, "ωB97M-V": 1.49}, {"member": "PF₃", "note": "[Mg's share of the crystal] + PF₃ → MgCl₂(PF₃).", "r²SCAN+rVV10": 2.33, "HSE06-D3(BJ)": 2.44, "rev-vdW-DF2": 2.19, "RPBE": 1.44, "ωB97M-V": 2.46}, {"member": "PMe₃", "note": "[Mg's share of the crystal] + PMe₃ → MgCl₂(PMe₃).", "r²SCAN+rVV10": 1.52, "HSE06-D3(BJ)": 1.56, "rev-vdW-DF2": 1.36, "RPBE": 0.64, "ωB97M-V": 1.61}, {"member": "SMe₂", "note": "[Mg's share of the crystal] + SMe₂ → MgCl₂(SMe₂).", "r²SCAN+rVV10": 1.66, "HSE06-D3(BJ)": 1.75, "rev-vdW-DF2": 1.49, "RPBE": 0.81, "ωB97M-V": 1.73}, {"member": "THF", "note": "[Mg's share of the crystal] + THF → MgCl₂(THF).", "r²SCAN+rVV10": 1.35, "HSE06-D3(BJ)": 1.47, "rev-vdW-DF2": 1.19, "RPBE": 0.57, "ωB97M-V": 1.37}, {"member": "TMEDA", "note": "[Mg's share of the crystal] + TMEDA → MgCl₂(TMEDA).", "r²SCAN+rVV10": 0.3, "HSE06-D3(BJ)": 0.41, "rev-vdW-DF2": 0.24, "RPBE": -0.14, "ωB97M-V": 0.3}, {"member": "dmpe", "note": "[Mg's share of the crystal] + dmpe → MgCl₂(dmpe).", "r²SCAN+rVV10": 0.83, "HSE06-D3(BJ)": 0.83, "rev-vdW-DF2": 0.75, "RPBE": 0.15, "ωB97M-V": 0.95}, {"member": "en", "note": "[Mg's share of the crystal] + en → MgCl₂(en).", "r²SCAN+rVV10": 0.39, "HSE06-D3(BJ)": 0.51, "rev-vdW-DF2": 0.3, "RPBE": -0.24, "ωB97M-V": 0.44}, {"member": "py", "note": "[Mg's share of the crystal] + pyridine → MgCl₂(py).", "r²SCAN+rVV10": 1.18, "HSE06-D3(BJ)": 1.27, "rev-vdW-DF2": 1.01, "RPBE": 0.37, "ωB97M-V": 1.21}], "agreement": {"margin": 0.03, "all methods but RPBE": {"on_each_member's_sign": {"agree": 16, "disagree": 0}, "on_each_pair's_order": {"agree": 109, "disagree": 3, "too_close_to_tell": 8}}, "all methods": {"on_each_member's_sign": {"agree": 14, "disagree": 2}, "on_each_pair's_order": {"agree": 105, "disagree": 7, "too_close_to_tell": 8}}, "HSE06-D3(BJ) against r²SCAN+rVV10": {"on_each_member's_sign": {"agree": 16, "disagree": 0}, "on_each_pair's_order": {"agree": 112, "disagree": 1, "too_close_to_tell": 7}, "mean_difference": 0.0956, "mean_absolute_difference_as_percent_of_the_mean_size": 7.2, "mean_absolute_difference_in_changes_between_members_as_percent_of_their_mean_size": 7.2}, "rev-vdW-DF2 against r²SCAN+rVV10": {"on_each_member's_sign": {"agree": 16, "disagree": 0}, "on_each_pair's_order": {"agree": 113, "disagree": 0, "too_close_to_tell": 7}, "mean_difference": -0.149, "mean_absolute_difference_as_percent_of_the_mean_size": 11.3, "mean_absolute_difference_in_changes_between_members_as_percent_of_their_mean_size": 9.0}, "ωB97M-V against r²SCAN+rVV10": {"on_each_member's_sign": {"agree": 16, "disagree": 0}, "on_each_pair's_order": {"agree": 114, "disagree": 0, "too_close_to_tell": 6}, "mean_difference": 0.0587, "mean_absolute_difference_as_percent_of_the_mean_size": 4.4, "mean_absolute_difference_in_changes_between_members_as_percent_of_their_mean_size": 7.0}, "RPBE against r²SCAN+rVV10": {"on_each_member's_sign": {"agree": 14, "disagree": 2}, "on_each_pair's_order": {"agree": 107, "disagree": 3, "too_close_to_tell": 10}, "mean_difference": -0.793, "mean_absolute_difference_as_percent_of_the_mean_size": 60.0, "mean_absolute_difference_in_changes_between_members_as_percent_of_their_mean_size": 28.9}}}]}